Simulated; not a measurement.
{"subject": "Segregation of O to the Σ7 (321)[-111] symmetric tilt boundary of Rh (fcc)", "series": ["Guests at the Σ7 (321)[-111] symmetric tilt boundary of Rh (fcc), in which the guest changes", "O at the grain boundaries of Rh (fcc), in which the boundary changes", "O at the Σ7 (321)[-111] symmetric tilt boundary of fcc metals, in which the host changes"], "method": "Plane-wave PAW r²SCAN, at a cutoff of 540 eV, with no spin–orbit coupling, zero-point energy or entropy. The periodic cell has 144 sites and one guest for every 0.81 nm² of the boundary, 8.5 Å from its images. Its size is fixed, and its second boundary, whose atoms are held, is 12.4 Å away. The learned potential PET-MAD proposed forms at the boundary from 62 starts. r²SCAN relaxed 6 of those forms, mostly the likeliest to be lowest. The perfect crystal, in a cell of 108 sites, was searched likewise. The starts had the guest both on sites and in holes, and an atom that it replaces goes to the perfect crystal. A guest beside a vacancy wasn't tried, and a large one may lie lower there. Relaxations ran to 0.015 eV/Å, looser than the program's default, on 5 k-points with a Gaussian smearing of 0.25 eV. Each energy is a single point on 29 k-points, at a smearing of 0.15 eV, with a search for lower electronic states, extrapolated to no smearing. In those the program solves a few k-points and interpolates to the rest, which isn't its default, and the search's trials take a coarser mesh. The other cells' meshes are about as dense. The other methods are such single points on r²SCAN's lowest structures, scaled to their own volume of Rh: PBEsol (510 eV, lengths × 0.9943) and RPBE (510 eV, lengths × 1.0142). Neighbours are an element's atoms up to 1.25 times as far as its nearest. A segregation energy is a form's energy less that of the guest's lowest form in the perfect crystal, so a negative one means that the boundary binds it. Whether the guest would dissolve or precipitate isn't tested.", "known_errors": "In our tests on 14 cases in metals, twice the area moved the lowest segregation energy by 0.04 eV on average (6% of the mean size, and at most 0.20 eV), and the change in the work of separation by 0.05 eV on average (5% of the mean size, and at most 0.39 eV). Harder searches on other potentials found a form over 0.05 eV lower, in the bulk or at the boundary, in none of 40 random cases, and on the faces in 1 of 40.", "lab_check": "This sort missed its lab check, of segregation energies in metals. Differences between guests' enthalpies in one metal were off by 0.43 eV, or 139% of their measured size. The median of three of our higher-energy boundaries stood for a polycrystal. Ours is the lowest site's energy at 0 K, while a measurement is made hot, and averages over many sites.", "clean_boundary": {"method": "r²SCAN", "crystal": "fcc", "sigma": 7, "disorientation_deg": 38.21, "energy_J_m2": 1.349, "excess_volume_A": 0.25, "work_of_separation_J_m2": 4.01, "roomiest_hole_radius_A": 2.13, "roomiest_hole_radius_in_the_bulk_A": 1.9, "repeat_in_coincidence_cells": 1, "found_by": "A search of 1,778 trials on interatomic potentials, ranked by the learned PET-MAD, varied the grains' slide, the boundary's number of atoms and its repeat, at the crystal's composition. r²SCAN relaxed the lowest candidates, and this is the lowest of those that ended soundly, or the simplest that ties with it."}, "in_the_perfect_crystal": [{"form": "interstitial", "r²SCAN": {"nearest_site_of_the_clean_cell_A": 1.64, "guest_to_neighbours_A": {"Rh": [1.91, 1.91, 1.91, 1.91]}, "guest_Voronoi_volume_A3": 10.2, "largest_move_of_the_host_A": 0.26, "guest_Bader_charge_e": -0.87}}, {"form": "in place of Rh", "r²SCAN": {"site_without_the_guest": {"neighbours": "12 Rh at a mean 2.69 Å", "Voronoi_volume_A3": 13.7}, "guest_off_that_site_A": 1.05, "guest_to_neighbours_A": {"Rh": [1.97, 1.97, 1.97]}, "guest_Voronoi_volume_A3": 12.9, "largest_move_of_the_host_A": 0.07, "guest_Bader_charge_e": -0.8, "above_the_lowest_eV": 0.29}}], "at_the_boundary": [{"form": "interstitial, 0.4 Å from the plane", "such_places_per_nm2": 7.4, "r²SCAN": {"nearest_site_of_the_clean_cell_A": 1.78, "guest_to_neighbours_A": {"Rh": [2.03, 2.03, 2.13, 2.14, 2.15]}, "guest_Voronoi_volume_A3": 10.4, "largest_move_of_the_host_A": 0.26, "guest_Bader_charge_e": -0.9, "segregation_energy_eV": -1.0}}, {"form": "interstitial, 0.4 Å from the plane", "such_places_per_nm2": 7.4, "r²SCAN": {"nearest_site_of_the_clean_cell_A": 1.67, "guest_to_neighbours_A": {"Rh": [1.99, 2.05, 2.05, 2.05, 2.14]}, "guest_Voronoi_volume_A3": 10.7, "largest_move_of_the_host_A": 0.32, "guest_Bader_charge_e": -0.91, "segregation_energy_eV": -0.99}}, {"form": "in place of Rh, 0.7 Å from the plane", "such_places_per_nm2": 7.4, "r²SCAN": {"site_without_the_guest": {"neighbours": "9 Rh at a mean 2.58 Å", "Voronoi_volume_A3": 14.0}, "guest_off_that_site_A": 0.97, "guest_to_neighbours_A": {"Rh": [1.97, 1.98, 1.98]}, "guest_Voronoi_volume_A3": 13.0, "largest_move_of_the_host_A": 0.22, "guest_Bader_charge_e": -0.84, "segregation_energy_eV": -0.89}}, {"form": "in place of Rh, on the plane (the roomiest site)", "such_places_per_nm2": 7.4, "r²SCAN": {"site_without_the_guest": {"neighbours": "10 Rh at a mean 2.68 Å", "Voronoi_volume_A3": 14.9}, "guest_off_that_site_A": 0.79, "guest_to_neighbours_A": {"Rh": [2.04, 2.15, 2.17, 2.18]}, "guest_Voronoi_volume_A3": 13.3, "largest_move_of_the_host_A": 0.36, "guest_Bader_charge_e": -0.86, "segregation_energy_eV": -0.82}}, {"form": "interstitial, 0.8 Å from the plane", "such_places_per_nm2": 7.4, "r²SCAN": {"nearest_site_of_the_clean_cell_A": 1.81, "guest_to_neighbours_A": {"Rh": [1.97, 2.04, 2.08, 2.11, 2.26]}, "guest_Voronoi_volume_A3": 10.3, "largest_move_of_the_host_A": 0.16, "guest_Bader_charge_e": -0.9, "segregation_energy_eV": -0.74}}, {"form": "interstitial, 1.8 Å from the plane", "such_places_per_nm2": 7.4, "r²SCAN": {"nearest_site_of_the_clean_cell_A": 1.65, "guest_to_neighbours_A": {"Rh": [1.92, 1.95, 1.96, 2.02]}, "guest_Voronoi_volume_A3": 10.2, "largest_move_of_the_host_A": 0.33, "guest_Bader_charge_e": -0.88, "segregation_energy_eV": -0.68}}], "lowest_form": {"segregation_energy_eV": {"r²SCAN": -1.0, "PBEsol": -1.22, "RPBE": -0.94}, "agreement": "The methods agree on the sign. In r²SCAN, PBEsol and RPBE the boundary binds the guest. They span 0.28 eV, or 23% of the largest."}, "cohesion": {"method": "The cell is parted at the weakest cut that was found for the clean boundary (others may be as weak) by 13 Å of vacuum, with a dipole correction, and relaxed. The change in the work of separation is the guest's energy on the faces less that in its lowest form at the boundary (Rice and Wang's measure), so a positive one strengthens it and a negative one embrittles it. This is ideal brittle parting, with no plasticity, and it matters only as far as the guest gathers there. r²SCAN relaxed 5 of the potential's forms on the faces.", "lab_check": "This sort passed its lab check, of the sign of a guest's effect on cohesion in metals. Most of those measurements are loose, and the size of the change is unchecked.", "doubts": ["Some of these results are doubtful; see the notes after them."], "with_the_guest_in_its_lowest_form_on_or_just_under_either_face": {"form": "added, 0.8 Å beyond the outermost plane of a face", "r²SCAN": {"guest_to_neighbours_A": {"Rh": [1.97, 2.0, 2.0]}, "largest_move_of_the_host_A": 0.12, "guest_Bader_charge_e": -0.81, "change_in_work_function_eV": 0.26, "segregation_energy_eV": -3.29}, "change_in_work_of_separation_eV_per_guest": {"r²SCAN": -2.3, "PBEsol": -2.46, "RPBE": -2.41}, "at_this_coverage": {"r²SCAN": {"J_m2": -0.45, "percent_of_the_clean_work": -11.3}}, "agreement": "The methods agree on the sign. In r²SCAN, PBEsol and RPBE it lowers the work of separation of the boundary. They span 0.16 eV, or 7% of the largest."}, "with_the_guest_left_where_that_cut_finds_it": {"form": "added, 0.7 Å beyond the outermost plane of a face", "r²SCAN": {"guest_to_neighbours_A": {"Rh": [1.95, 1.97, 2.0]}, "largest_move_of_the_host_A": 0.14, "guest_Bader_charge_e": -0.8, "change_in_work_function_eV": 0.22, "segregation_energy_eV": -3.2}, "change_in_work_of_separation_eV_per_guest": {"r²SCAN": -2.2, "PBEsol": -2.37, "RPBE": -2.32}, "at_this_coverage": {"r²SCAN": {"J_m2": -0.43, "percent_of_the_clean_work": -10.8}}, "agreement": "The methods agree on the sign. In r²SCAN, PBEsol and RPBE it lowers the work of this parting, which isn't the easiest. They span 0.17 eV, or 7% of the largest."}, "notes_on_the_results": {"doubts": ["In r²SCAN, on the faces, the cell without the guest is magnetic, which may be an artefact."]}}, "structure": {"about": "The lowest form at the boundary, relaxed in r²SCAN, in Å, from the guest outwards. The boundary is normal to z.", "cell": [[8.777, -4.105, 0.0], [2.194, 8.21, 0.0], [0.0, 0.0, 24.875]], "atoms": "O 0.00 0.00 0.00; Rh 1.90 0.38 -0.61; Rh -0.28 2.01 -0.11; Rh 0.68 -0.97 1.77; Rh -0.39 0.12 -2.10; Rh -1.73 0.31 1.23; Rh -1.49 -2.22 0.91; Rh 1.94 -2.20 -0.17; Rh -0.35 -2.50 -1.54; Rh -2.60 -0.95 -1.05; Rh 0.71 1.67 2.33; Rh -2.54 1.65 -1.52; Rh 1.83 -1.33 -2.62; Rh 2.96 1.97 0.92; Rh 1.84 3.18 -1.03; Rh 1.84 1.35 -3.10; Rh -0.37 2.83 -2.60; Rh -1.54 -1.29 3.34; Rh -1.52 3.19 1.75; Rh 0.58 -3.75 1.23; Rh 2.86 0.18 2.81; Rh -3.66 1.95 0.91; Rh 4.05 -0.95 -1.05; Rh -1.51 1.36 3.78; Rh 0.67 -0.11 4.32; Rh -0.37 -1.60 -4.09; Rh 2.88 -2.44 2.29; Rh -2.57 -0.12 -3.59; Rh -0.50 4.43 -0.52; Rh 4.04 1.65 -1.53; Rh -3.73 0.18 2.81; Rh 0.67 -2.73 3.79; Rh -0.39 1.05 -4.60; Rh 1.82 -3.96 -2.07; Rh -2.56 -2.76 -3.06; Rh -3.70 -2.45 2.28; Rh 4.95 0.34 1.23; Rh 0.66 4.27 2.81; Rh -4.70 -2.18 -0.16; Rh 2.88 2.84 3.34; Rh 4.01 -0.13 -3.59; Rh -2.58 4.27 -2.08; Rh -2.57 2.51 -4.08; Rh 1.81 -0.41 -5.12; Rh 3.92 -3.80 -0.51; Rh 0.67 2.53 4.84; Rh -0.37 -4.23 -3.59; Rh -4.75 -1.29 -2.61; Rh -3.71 2.84 3.32; Rh 4.03 -2.77 -3.06; Rh 2.87 -1.57 4.82; Rh 1.82 -3.07 -4.62; Rh -1.52 -0.39 5.84; Rh 2.90 -5.02 1.74; Rh -1.53 4.00 4.31; Rh 2.86 1.07 5.35; Rh 4.02 2.51 -4.09; Rh 1.81 2.23 -5.60; Rh -3.73 -1.57 4.82; Rh -0.39 3.69 -5.11; Rh -1.53 -3.04 5.35; Rh -2.57 -1.88 -5.60; Rh 5.07 1.37 3.79; Rh -3.72 1.07 5.34; Rh 0.68 -1.86 6.33; Rh -0.38 -0.72 -6.62; Rh 2.85 -4.21 4.32; Rh -2.58 0.75 -6.13; Rh -1.51 2.24 6.33; Rh 0.67 0.76 6.86; Rh -0.39 -3.36 -6.13; Rh -4.77 -0.41 -5.12; Rh 4.01 -1.88 -5.60; Rh 4.00 0.75 -6.14; Rh -2.58 5.15 -4.62; Rh -0.39 1.93 -7.12; Rh 0.67 -4.50 5.86; Rh 1.81 -2.18 -7.12; Rh -3.72 3.72 5.84; Rh 1.80 0.46 -7.64; Rh -2.58 3.38 -6.61; Rh 2.88 -0.71 7.35; Rh 0.68 3.40 7.35; Rh 2.87 -3.34 6.86; Rh -3.71 -0.71 7.34; Rh -1.51 -2.17 7.85; Rh 1.81 -4.83 -6.62; Rh 5.07 2.24 6.33; Rh -1.51 0.47 8.37; Rh -1.52 4.87 6.86; Rh 2.88 1.93 7.85; Rh -2.59 -1.00 -8.14; Rh -4.77 -2.18 -7.12; Rh -3.71 1.94 7.85; Rh 1.80 3.10 -8.15; Rh -0.39 4.57 -7.63; Rh 0.68 -0.99 8.87; Rh -4.78 0.46 -7.64; Rh -0.41 -2.47 -8.67; Rh 4.00 -1.00 -8.14; Rh -0.41 0.16 -9.13; Rh 0.68 -3.63 8.37; Rh -2.60 1.63 -8.67; Rh -1.51 3.11 8.87; Rh 0.67 1.64 9.40; Rh 3.98 1.63 -8.67; Rh 1.80 -1.28 -9.65; Rh -0.40 2.83 -9.66; Rh 1.79 -3.94 -9.13; Rh 2.87 -2.47 9.40; Rh -3.70 4.58 8.37; Rh 2.87 0.17 9.86; Rh -3.71 -2.47 9.40; Rh 1.76 1.34 -10.17; Rh -2.60 4.27 -9.13; Rh -3.71 0.17 9.86; Rh -1.50 -1.28 10.38; Rh 2.88 -5.10 8.87; Rh 0.68 4.27 9.86; Rh -4.78 -1.28 -9.66; Rh -2.63 -2.76 -10.17; Rh -2.61 -0.18 -10.70; Rh -1.54 1.34 10.90; Rh 2.89 2.83 10.39; Rh 3.95 -2.76 -10.17; Rh 0.66 -2.76 10.90; Rh -0.30 -1.43 -11.23; Rh -3.70 2.83 10.38; Rh 3.97 -0.18 -10.70; Rh 0.68 -0.18 11.43; Rh -0.41 -4.29 -10.70; Rh -0.48 1.06 -11.55; Rh -2.49 2.68 -11.23; Rh 1.71 -3.04 -11.55; Rh 5.05 1.34 10.90; Rh -1.51 3.92 11.43; Rh 4.09 2.68 -11.23; Rh 0.80 2.68 11.96; Rh 2.99 -1.43 11.96; Rh 2.88 -4.29 11.43; Rh -3.59 -1.43 11.96; Rh 2.81 1.06 12.28; Rh -1.58 -3.04 12.28; Rh -3.77 1.06 12.28; Rh -2.68 5.17 -11.55"}, "run_times": ["relaxations with the learned potential PET-MAD, which propose the guest's sites, 3 runs (108 to 144 atoms): 64 to 237 s each on 16 vCPUs (AMD EPYC, Intel Xeon).", "r²SCAN relaxation, 4 runs (108 to 109 atoms): 141 to 276 s each on 8 vCPUs (AMD EPYC).", "r²SCAN single point, with a search for lower electronic states, in the DFT code, 2 runs (108 to 109 atoms): 40 to 45 s each on one H100.", "r²SCAN single point, with a search for lower electronic states, in the DFT code, 9 runs (108 to 145 atoms): 40 to 177 s each on one H200.", "PBEsol stresses of the perfect crystal, for its lattice, in the DFT code (1 atoms): 6 s on 16 vCPUs (AMD EPYC).", "PBEsol single point, with a search for lower electronic states, in the DFT code, 7 runs (108 to 145 atoms): 24 to 48 s each on one H200.", "RPBE stresses of the perfect crystal, for its lattice, in the DFT code (1 atoms): 5 s on 16 vCPUs (AMD EPYC).", "RPBE single point, with a search for lower electronic states, in the DFT code, 6 runs (109 to 145 atoms): 27 to 56 s each on one H200.", "RPBE single point, with a search for lower electronic states, in the DFT code (108 atoms): 22 s on one H100.", "r²SCAN relaxation, 8 runs (144 to 145 atoms): 228 to 592 s each on 16 vCPUs (AMD EPYC, Intel Xeon).", "r²SCAN single point, with a search for lower electronic states, in the DFT code, 7 runs (144 to 145 atoms): 1,467 to 1,994 s each on 16 vCPUs (AMD EPYC, Intel Xeon).", "r²SCAN relaxation, 11 runs (144 to 145 atoms): 23 to 42 s each on one H200."]}